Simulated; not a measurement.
{"material": "amorphous Si₆₉La₃₁ oxide", "family": "silicate, aluminate and oxynitride glasses", "design": {"Al": 0, "Mg": 0, "Sr": 0, "La": 31, "Y": 0, "Sc": 0, "Ta": 0, "Ti": 0, "nitrogen": 0}, "nominal_atomic_percent": {"Si": 24.25, "La": 10.9, "O": 64.85}, "method": "One small cell of this glass, which a learned potential quenched from the melt. r²SCAN in the DFT code relaxed the atoms without spin, in a cell whose volume the potential had set, and HSE06 was run on the result. A gap lies between a cell's highest filled and lowest empty levels at Γ, so tail and defect states count. The formation energy is from the elements' crystals and O₂ and N₂ molecules, with no correction. The quench is many orders of magnitude faster than any real melt's, and the glass has no hydrogen or pores, so a deposited film may be denser or lighter. This composition may crystallise or unmix when it is really melted.", "check_against_measurements": "None of these values has been checked against measurements.", "atoms_in_the_cell": {"La": 8, "O": 50, "Si": 19}, "shows_crystalline_order": false, "formation_energy_ev_per_atom": -3.162, "r2scan_gap_ev": 4.832, "hse06_gap_ev": 6.08, "relaxation": {"converged": true, "steps": 10, "energy_change_ev": -0.13, "largest_force_left_ev_per_angstrom": 0.044}, "structure_from_the_learned_potential": {"cubic_cell_side_angstrom": 10.502, "positions_angstrom": {"La": [[10.127, 9.653, 6.348], [1.962, 0.29, 9.462], [2.931, 7.133, 7.104], [7.209, 6.768, 7.881], [9.909, 1.288, 1.907], [6.345, 5.383, 1.633], [10.37, 4.452, 9.837], [1.59, 4.094, 3.983]], "O": [[7.988, 9.942, 3.011], [0.406, 3.947, 1.651], [2.393, 2.756, 6.244], [7.315, 0.345, 10.367], [1.857, 0.717, 1.324], [4.573, 3.533, 7.611], [2.403, 7.837, 3.023], [5.827, 6.444, 9.837], [1.176, 1.924, 3.494], [6.396, 2.527, 9.277], [10.297, 10.064, 3.928], [5.952, 1.086, 3.781], [8.296, 1.178, 8.005], [3.842, 8.453, 5.176], [5.85, 1.365, 7.012], [6.248, 9.005, 4.548], [5.652, 6.917, 6.118], [6.828, 8.973, 8.436], [8.649, 4.627, 8.175], [3.68, 2.003, 2.809], [1.021, 6.106, 8.219], [5.809, 3.466, 2.546], [8.047, 8.331, 0.169], [5.523, 8.925, 0.27], [8.972, 2.384, 10.299], [7.837, 2.997, 6.17], [8.835, 3.05, 2.926], [7.801, 0.391, 5.515], [3.961, 1.248, 8.932], [10.402, 7.317, 10.179], [4.916, 6.984, 3.394], [4.635, 3.117, 4.945], [8.641, 5.095, 1.098], [9.052, 7.826, 4.545], [10.427, 3.475, 6.467], [10.213, 9.964, 0.124], [9.396, 7.735, 7.716], [9.925, 5.427, 3.536], [3.01, 5.251, 2.751], [3.966, 6.941, 1.029], [0.803, 0.924, 7.212], [8.677, 5.498, 5.811], [1.259, 2.865, 8.776], [1.417, 8.43, 5.462], [3.704, 7.968, 9.068], [7.384, 6.097, 3.513], [3.165, 5.122, 5.882], [9.787, 8.18, 2.063], [2.71, 10.302, 3.789], [1.185, 8.769, 8.233]], "Si": [[7.408, 1.509, 6.665], [4.723, 7.59, 10.23], [7.779, 1.66, 9.521], [2.374, 1.058, 2.817], [6.913, 9.315, 9.99], [1.084, 2.507, 7.215], [6.922, 10.399, 4.185], [0.249, 7.486, 8.572], [3.776, 3.667, 6.204], [5.291, 7.753, 4.807], [9.303, 8.961, 3.37], [5.072, 2.448, 3.51], [8.712, 6.218, 4.341], [9.458, 4.375, 2.29], [8.911, 4.116, 6.673], [9.63, 8.522, 0.485], [2.468, 8.82, 4.326], [5.125, 2.126, 8.293], [3.499, 6.743, 2.559]]}}, "structure_relaxed_by_dft": {"cubic_cell_side_angstrom": 10.502, "positions_angstrom": {"La": [[10.156, 9.712, 6.387], [2.124, 0.088, 9.511], [2.964, 7.165, 7.201], [7.178, 6.794, 7.905], [9.932, 1.266, 1.868], [6.302, 5.402, 1.646], [10.4, 4.457, 9.815], [1.589, 4.109, 3.922]], "O": [[8.0, 9.91, 3.038], [0.372, 3.92, 1.61], [2.408, 2.764, 6.216], [7.37, 0.341, 10.329], [1.916, 0.621, 1.338], [4.59, 3.538, 7.59], [2.347, 7.77, 3.155], [5.621, 6.538, 9.746], [1.201, 1.922, 3.446], [6.44, 2.519, 9.219], [10.35, 9.978, 3.905], [5.981, 1.097, 3.794], [8.328, 1.165, 7.967], [3.838, 8.452, 5.242], [5.869, 1.365, 6.969], [6.254, 9.02, 4.619], [5.643, 6.91, 6.141], [6.713, 8.974, 8.429], [8.672, 4.624, 8.166], [3.707, 1.972, 2.809], [1.014, 6.138, 8.164], [5.82, 3.462, 2.536], [8.027, 8.308, 0.066], [5.532, 8.991, 0.324], [9.019, 2.375, 10.272], [7.849, 3.005, 6.164], [8.841, 2.992, 2.913], [7.85, 0.403, 5.502], [4.007, 1.243, 8.9], [10.35, 7.266, 10.131], [4.897, 7.021, 3.425], [4.634, 3.15, 4.925], [8.557, 5.054, 1.1], [9.07, 7.78, 4.547], [10.44, 3.433, 6.458], [10.234, 9.91, 0.135], [9.352, 7.774, 7.684], [9.902, 5.391, 3.487], [3.079, 5.235, 2.714], [3.902, 7.068, 1.073], [0.878, 0.926, 7.275], [8.73, 5.471, 5.792], [1.311, 2.983, 8.75], [1.435, 8.433, 5.571], [3.544, 8.271, 9.226], [7.353, 6.078, 3.544], [3.166, 5.16, 5.904], [9.696, 8.115, 2.032], [2.706, 10.284, 3.827], [1.125, 8.776, 8.227]], "Si": [[7.432, 1.516, 6.644], [4.639, 7.731, 10.268], [7.826, 1.659, 9.49], [2.401, 1.022, 2.822], [6.886, 9.335, 9.972], [1.131, 2.518, 7.23], [6.944, 10.398, 4.197], [0.197, 7.48, 8.528], [3.776, 3.699, 6.192], [5.276, 7.763, 4.843], [9.31, 8.908, 3.37], [5.089, 2.456, 3.51], [8.708, 6.176, 4.324], [9.419, 4.324, 2.254], [8.945, 4.102, 6.672], [9.598, 8.483, 0.45], [2.457, 8.815, 4.4], [5.151, 2.127, 8.253], [3.483, 6.761, 2.599]]}}, "run_times": ["a learned potential's quench at 7 K/ps in LAMMPS, 4 melts to a run, 4 runs (401 atoms): 2,485 to 4,068 s each on 4 vCPUs (AMD EPYC, Intel Xeon).", "a learned potential's quench of 6 small cells in LAMMPS (77 atoms): 223 s on 4 vCPUs (AMD EPYC).", "r²SCAN relaxation, 6 runs (77 to 82 atoms): 29 to 122 s each on 16 vCPUs (AMD EPYC, Intel Xeon).", "r²SCAN single point, 6 runs (77 to 82 atoms): 6 to 24 s each on 16 vCPUs (AMD EPYC, Intel Xeon).", "HSE06 single point, 6 runs (77 to 82 atoms): 16 to 36 s each on 16 vCPUs (AMD EPYC, Intel Xeon)."]}